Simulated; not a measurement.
{"material": "amorphous Si₇₇Ta₂₃ oxide", "family": "silicate, aluminate and oxynitride glasses", "design": {"Al": 0, "Mg": 0, "Sr": 0, "La": 0, "Y": 0, "Sc": 0, "Ta": 23, "Ti": 0, "nitrogen": 0}, "nominal_atomic_percent": {"Si": 24.72, "Ta": 7.38, "O": 67.9}, "method": "One small cell of this glass, which a learned potential quenched from the melt. r²SCAN in the DFT code relaxed the atoms without spin, in a cell whose volume the potential had set, and HSE06 was run on the result. A gap lies between a cell's highest filled and lowest empty levels at Γ, so tail and defect states count. The formation energy is from the elements' crystals and O₂ and N₂ molecules, with no correction. The quench is many orders of magnitude faster than any real melt's, and the glass has no hydrogen or pores, so a deposited film may be denser or lighter. This composition may crystallise or unmix when it is really melted.", "check_against_measurements": "None of these values has been checked against measurements.", "atoms_in_the_cell": {"O": 55, "Si": 20, "Ta": 6}, "shows_crystalline_order": false, "formation_energy_ev_per_atom": -2.884, "r2scan_gap_ev": 4.387, "hse06_gap_ev": 5.56, "relaxation": {"converged": true, "steps": 17, "energy_change_ev": -0.255, "largest_force_left_ev_per_angstrom": 0.031}, "structure_from_the_learned_potential": {"cubic_cell_side_angstrom": 10.803, "positions_angstrom": {"O": [[1.189, 3.1, 6.65], [5.201, 4.229, 6.438], [2.708, 5.137, 0.19], [9.563, 3.666, 5.926], [9.318, 2.854, 3.553], [1.905, 5.52, 2.529], [9.654, 7.192, 5.656], [1.073, 4.808, 4.789], [3.346, 8.823, 9.611], [4.741, 9.893, 1.037], [8.128, 6.839, 9.821], [6.483, 4.356, 4.162], [0.369, 10.195, 2.246], [0.855, 9.565, 4.804], [9.152, 10.137, 3.813], [5.962, 2.358, 8.207], [10.484, 7.383, 8.919], [6.499, 10.279, 3.22], [7.55, 2.843, 1.652], [6.355, 5.11, 8.596], [3.86, 8.917, 5.854], [1.43, 3.799, 9.217], [1.731, 0.487, 7.061], [7.414, 5.593, 1.805], [3.083, 0.614, 4.546], [7.88, 1.348, 4.9], [9.223, 2.862, 10.456], [10.455, 7.86, 3.326], [6.088, 7.913, 1.898], [4.65, 7.299, 7.966], [10.318, 9.31, 10.729], [7.063, 1.334, 10.342], [7.845, 7.424, 3.744], [10.359, 1.258, 5.753], [9.602, 9.235, 7.257], [2.675, 6.931, 4.604], [9.349, 5.401, 3.605], [0.685, 0.933, 0.129], [9.076, 0.634, 1.074], [0.201, 6.236, 0.595], [3.748, 4.588, 4.253], [8.62, 7.923, 1.35], [7.289, 8.134, 7.595], [4.002, 4.029, 8.84], [1.883, 8.266, 7.38], [10.674, 1.756, 8.44], [5.862, 8.319, 10.092], [5.12, 10.788, 9.319], [5.215, 6.594, 5.029], [2.472, 6.265, 8.751], [0.244, 5.658, 7.069], [0.671, 3.669, 0.951], [7.399, 9.756, 5.677], [7.452, 0.009, 8.068], [4.306, 8.674, 3.414]], "Si": [[2.704, 4.805, 9.403], [3.129, 7.711, 8.399], [9.361, 6.94, 4.107], [8.204, 1.897, 0.504], [5.426, 9.292, 2.413], [10.596, 9.463, 3.56], [0.277, 4.352, 6.123], [5.407, 3.9, 8.019], [1.338, 5.145, 1.089], [2.35, 5.426, 4.056], [0.575, 1.64, 6.995], [4.734, 9.489, 10.239], [7.688, 10.596, 4.344], [9.265, 2.257, 5.058], [8.001, 9.546, 7.161], [10.493, 10.642, 0.84], [7.465, 7.182, 2.172], [5.165, 4.943, 4.987], [6.401, 0.937, 8.924], [4.086, 7.751, 4.73]], "Ta": [[0.262, 2.605, 10.155], [6.455, 7.047, 8.822], [9.741, 7.465, 10.678], [0.013, 7.633, 7.146], [2.442, 10.237, 5.632], [7.961, 4.17, 2.985]]}}, "structure_relaxed_by_dft": {"cubic_cell_side_angstrom": 10.803, "positions_angstrom": {"O": [[1.348, 3.293, 6.589], [5.146, 4.091, 6.447], [2.769, 4.977, 0.161], [9.664, 3.757, 5.975], [9.149, 2.916, 3.594], [1.859, 5.443, 2.43], [9.442, 7.16, 5.809], [1.004, 4.962, 4.704], [3.297, 8.848, 9.68], [4.739, 9.946, 1.094], [8.086, 6.881, 9.856], [6.344, 4.095, 4.185], [0.297, 10.17, 2.395], [0.7, 9.413, 5.049], [9.092, 10.159, 3.955], [5.94, 2.365, 8.317], [10.419, 7.488, 8.839], [6.485, 10.568, 3.319], [7.669, 3.061, 1.466], [6.281, 5.133, 8.571], [3.947, 8.822, 5.713], [1.34, 3.851, 9.174], [2.11, 0.707, 6.692], [6.912, 5.708, 2.09], [2.913, 0.024, 4.029], [7.996, 1.401, 5.151], [9.274, 2.656, 10.221], [10.347, 7.843, 3.498], [6.722, 8.506, 1.668], [4.605, 7.332, 8.009], [10.109, 9.241, 0.152], [7.032, 1.293, 10.444], [7.731, 7.57, 3.822], [10.591, 1.425, 5.61], [9.538, 9.355, 7.2], [2.797, 6.963, 4.33], [9.087, 5.451, 3.689], [0.633, 0.805, 0.154], [9.062, 0.702, 1.197], [0.314, 6.139, 0.371], [3.648, 4.508, 4.265], [8.889, 7.181, 1.509], [7.243, 8.183, 7.632], [3.923, 4.019, 8.766], [1.902, 8.342, 7.398], [0.254, 1.631, 8.306], [5.766, 8.279, 10.125], [5.082, 10.783, 9.377], [5.236, 6.418, 5.056], [2.437, 6.306, 8.831], [0.398, 5.846, 6.991], [0.665, 3.553, 0.86], [7.236, 9.836, 5.751], [7.421, 0.042, 8.152], [4.784, 8.44, 3.314]], "Si": [[2.648, 4.795, 9.36], [3.087, 7.74, 8.452], [9.186, 6.975, 4.248], [8.246, 1.919, 0.474], [5.642, 9.463, 2.397], [10.513, 9.437, 3.717], [0.351, 4.492, 6.109], [5.362, 3.884, 8.041], [1.363, 5.017, 0.982], [2.334, 5.443, 3.948], [0.874, 1.758, 6.814], [4.686, 9.495, 10.307], [7.666, 10.724, 4.482], [9.349, 2.365, 5.098], [7.929, 9.61, 7.196], [10.428, 10.618, 0.981], [7.462, 7.223, 2.251], [5.077, 4.785, 4.999], [6.359, 0.939, 9.018], [4.254, 7.658, 4.625]], "Ta": [[0.319, 2.464, 10.062], [6.408, 7.071, 8.835], [9.754, 7.377, 10.675], [10.784, 7.765, 7.098], [2.467, 10.061, 5.5], [7.795, 4.207, 3.0]]}}, "run_times": ["a learned potential's quench at 7 K/ps in LAMMPS, 4 melts to a run, 4 runs (402 atoms): 2,620 to 3,825 s each on 4 vCPUs (AMD EPYC, Intel Xeon).", "a learned potential's quench of 6 small cells in LAMMPS (81 atoms): 211 s on 4 vCPUs (AMD EPYC).", "r²SCAN relaxation, 6 runs (81 atoms): 30 to 141 s each on 16 vCPUs (AMD EPYC).", "r²SCAN single point, 6 runs (81 atoms): 6 to 11 s each on 16 vCPUs (AMD EPYC, Intel Xeon).", "HSE06 single point, 6 runs (81 atoms): 13 to 33 s each on 16 vCPUs (AMD EPYC, Intel Xeon)."]}